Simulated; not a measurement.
{"series": "F at the Σ17 (530)[001] symmetric tilt boundary of bcc metals", "what_changes": "the host", "about": "These values are gathered from the members' own records, and the series may have further members that aren't given here. A pair of members is compared in the methods that have both. The methods disagree on it if two put it in opposite orders, each by more than any stated margin, and it's otherwise too close to tell if one is within that margin. Signs are counted likewise. A percentage is null where the mean size is within the margin. Agreement between methods doesn't show that they're right.", "quantities": [{"quantity": "segregation energy, in eV: the guest's lowest form at the boundary less its lowest in the bulk, so negative where it's bound", "methods_and_checks": ["r²SCAN relaxations, from a learned potential's search, with the other methods as single points on those structures, scaled to their own lattices. They're at 0 K, with one guest in a small periodic cell. In our tests on 14 cases in metals, twice the area moved the lowest segregation energy by 0.04 eV on average (6% of the mean size, and at most 0.20 eV), and the change in the work of separation by 0.05 eV on average (5% of the mean size, and at most 0.39 eV). Harder searches on other potentials found a form over 0.05 eV lower, in the bulk or at the boundary, in none of 40 random cases, and on the faces in 1 of 40. This sort missed its lab check, of segregation energies in metals. Differences between guests' enthalpies in one metal were off by 0.43 eV, or 139% of their measured size. The median of three of our higher-energy boundaries stood for a polycrystal. Ours is the lowest site's energy at 0 K, while a measurement is made hot, and averages over many sites."], "members": [{"member": "Mo", "r²SCAN": -2.38, "PBEsol": -2.21, "RPBE": -2.07}, {"member": "W", "r²SCAN": -3.1, "PBEsol": -2.83, "RPBE": -2.79}], "agreement": {"margin": 0.05, "all methods": {"on_each_member's_sign": {"agree": 2, "disagree": 0}, "on_each_pair's_order": {"agree": 1, "disagree": 0}}, "PBEsol against r²SCAN": {"on_each_member's_sign": {"agree": 2, "disagree": 0}, "on_each_pair's_order": {"agree": 1, "disagree": 0}, "mean_difference": 0.22, "mean_absolute_difference_as_percent_of_the_mean_size": 8.0, "mean_absolute_difference_in_changes_between_members_as_percent_of_their_mean_size": 13.9}, "RPBE against r²SCAN": {"on_each_member's_sign": {"agree": 2, "disagree": 0}, "on_each_pair's_order": {"agree": 1, "disagree": 0}, "mean_difference": 0.31, "mean_absolute_difference_as_percent_of_the_mean_size": 11.3, "mean_absolute_difference_in_changes_between_members_as_percent_of_their_mean_size": 0.0}}}, {"quantity": "change in the ideal work of separation, in eV for each guest, when the boundary is parted into two free faces, with the guest in its lowest form on or just under either face", "methods_and_checks": ["r²SCAN relaxations, from a learned potential's search, with the other methods as single points on those structures, scaled to their own lattices. They're at 0 K, with one guest in a small periodic cell. In our tests on 14 cases in metals, twice the area moved the lowest segregation energy by 0.04 eV on average (6% of the mean size, and at most 0.20 eV), and the change in the work of separation by 0.05 eV on average (5% of the mean size, and at most 0.39 eV). Harder searches on other potentials found a form over 0.05 eV lower, in the bulk or at the boundary, in none of 40 random cases, and on the faces in 1 of 40. This sort passed its lab check, of the sign of a guest's effect on cohesion in metals. Most of those measurements are loose, and the size of the change is unchecked."], "members": [{"member": "Mo", "r²SCAN": -3.27, "PBEsol": -3.39, "RPBE": -3.49}, {"member": "W", "note": "A form on the faces that relaxed about 0.1 eV lower isn't counted, since in it the guest and another defect lie apart.", "r²SCAN": -4.0, "PBEsol": -4.02, "RPBE": -4.17}], "agreement": {"margin": 0.05, "all methods": {"on_each_member's_sign": {"agree": 2, "disagree": 0}, "on_each_pair's_order": {"agree": 1, "disagree": 0}}, "PBEsol against r²SCAN": {"on_each_member's_sign": {"agree": 2, "disagree": 0}, "on_each_pair's_order": {"agree": 1, "disagree": 0}, "mean_difference": -0.07, "mean_absolute_difference_as_percent_of_the_mean_size": 1.9, "mean_absolute_difference_in_changes_between_members_as_percent_of_their_mean_size": 13.7}, "RPBE against r²SCAN": {"on_each_member's_sign": {"agree": 2, "disagree": 0}, "on_each_pair's_order": {"agree": 1, "disagree": 0}, "mean_difference": -0.195, "mean_absolute_difference_as_percent_of_the_mean_size": 5.4, "mean_absolute_difference_in_changes_between_members_as_percent_of_their_mean_size": 6.8}}}]}